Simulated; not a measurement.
{"series": "Local modes of C_O–W_In in bixbyite In₂O₃, by charge", "what_changes": "the charge", "about": "These values are gathered from the members' own records, and the series may have further members that aren't given here. A pair of members is compared in the methods that have both. The methods disagree on it if two put it in opposite orders, each by more than any stated margin, and it's otherwise too close to tell if one is within that margin. Signs are counted likewise. A percentage is null where the mean size is within the margin. Agreement between methods doesn't show that they're right.", "quantities": [{"quantity": "the harmonic wavenumber of the highest local vibrational mode of the defect's light atoms and their neighbours, in cm⁻¹", "methods_and_checks": ["Plane-wave PAW DFT in VASP, by finite displacements, in cells of 64 to 224 sites. Each method relaxes the defect itself, on one fixed lattice. A mode counts as local only outside the host's phonon bands, so a defect with none may still vibrate faster than one whose mode lies in a gap between them. Another method's value is for the mode that is highest in r²SCAN, though it may not be that method's own highest. It's r²SCAN's value times their ratio, which may be from a smaller cell or fewer k-points. A small v is a vacancy. For modes of heavier atoms, r²SCAN passed a check against 45 measured lines in semiconductors, with none in an oxide. It found no mode for one. Its harmonic values of the rest were 2.0% off on average and 9% at worst, and its changes between defects in one host were 8% off, with the right sign in 269 of the 270 that were over 3%. HSE06 was about 2% off, and PBEsol and RPBE 3 to 4% too low."], "members": [{"member": "+1", "note": "In r²SCAN it lies 59% above the host's phonon bands. The light atom with the largest share is C (92%), which is nearest to W at 1.83 Å and In at 2.26 Å.", "r²SCAN": 1001.0, "HSE06": 1024.0, "PBEsol": 964.0, "RPBE": 987.0}, {"member": "+3", "note": "In r²SCAN it lies 44% above the host's phonon bands. The light atom with the largest share is C (83%), which is nearest to O at 1.52 Å and W at 1.91 Å.", "r²SCAN": 906.0, "HSE06": 940.0, "PBEsol": 897.0, "RPBE": 898.0}], "agreement": {"margin": 10.0, "all methods": {"on_each_member's_sign": {"agree": 2, "disagree": 0}, "on_each_pair's_order": {"agree": 1, "disagree": 0}}, "HSE06 against r²SCAN": {"on_each_member's_sign": {"agree": 2, "disagree": 0}, "on_each_pair's_order": {"agree": 1, "disagree": 0}, "mean_difference": 28.5, "mean_absolute_difference_as_percent_of_the_mean_size": 3.0, "mean_absolute_difference_in_changes_between_members_as_percent_of_their_mean_size": 11.6}, "PBEsol against r²SCAN": {"on_each_member's_sign": {"agree": 2, "disagree": 0}, "on_each_pair's_order": {"agree": 1, "disagree": 0}, "mean_difference": -23.0, "mean_absolute_difference_as_percent_of_the_mean_size": 2.4, "mean_absolute_difference_in_changes_between_members_as_percent_of_their_mean_size": 29.5}, "RPBE against r²SCAN": {"on_each_member's_sign": {"agree": 2, "disagree": 0}, "on_each_pair's_order": {"agree": 1, "disagree": 0}, "mean_difference": -11.0, "mean_absolute_difference_as_percent_of_the_mean_size": 1.2, "mean_absolute_difference_in_changes_between_members_as_percent_of_their_mean_size": 6.3}}}]}